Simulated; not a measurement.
{"material": "P6₃/mmc Ti₂AlC(0001) on P-3m1 AgBiS₂(0001)", "family": "metals on semiconductors and insulators", "design": {"substrate": "AgBiS2", "film": "Ti2AlC", "fit": 1}, "method": "Our DFT code. r²SCAN+rVV10 with PAW at 480 eV and a dipole correction, on two stoichiometric slabs that meet at one interface, in vacuum. A metal's slab is about 12 Å thick, and another's about 18 to 22 Å, or less in the densest crystals. The learned potential PET-MAD, with D3, thins the strained film, relaxes each slab's far face, and searches the placings of a few stored endings. It moves a magnetic metal, and some other magnets, only as a whole, and those thin as a usual metal does. For up to three pairs of endings, DFT then relaxes up to 6 Å on each side of the interface, with the rest of the film rigid, and the same atoms of each slab alone. The values are those of the pair with the highest work of separation less the cost of its two cuts, which is the potential's less what the bare slabs gain in DFT. Band edges are the unstrained bulk crystals' in HSE06, plus spin–orbit shifts from r²SCAN in VASP where an element is as heavy as Cu (in a magnet, only with Se, Br, Te or I). They are lined up by the atoms' potentials in each slab's middle, and followed to the interface along any field there. Where a metal's carriers enter r²SCAN's own bands, they are read just behind the relaxed atoms. The crystals were relaxed once beforehand in VASP's r²SCAN+rVV10, and PET-MAD ranked their faces.", "check_against_measurements": {"summary": "The barriers were compared with published measurements on 249 pairs, whatever face was measured and with a pair's two barriers related by its measured gap, and were 0.45 eV off for electrons and 0.53 for holes (root mean square), with the largest misses on wide gaps. Their differences between two substrates under one metal beat predicting none, though for electrons only narrowly without the gaps of over 5 eV, but those between two metals on one substrate didn't: they were 0.44 eV off against 0.38, though 70% of those measured at 0.2 eV or more had the right sign. The works were compared with those of 62 pairs, mostly from liquid drops on ceramics or glass and then raised by 28% (the median by which the solid metals' calculated surface energies exceed their liquids' measured surface tensions), and were 0.76 J/m² too high on average, most of all on nitrides, SiC and diamond, and their differences were worse than predicting none (1.04 against 0.54 J/m²). The dipole is unchecked. Where two metals' barriers were calculated to differ by 0.65 eV or more, the measured difference was typically a third of that, so a ranking of metals is the calculation's, and may not hold in real contacts. The 25 electron barriers that were calculated at 0.6 eV or less, with 1.5 eV or more for holes, were 0.5 eV too low on average. About a fifth of the library was added after this comparison: most of its magnets, ordered alloys and semimetals, every crystal of over 24 atoms, and those with Pr, Nd or a noble gas. Eleven electron barriers with those metals, seven of them Cr's, were then 0.77 eV off, or 0.43 without Cr on BN, which was 2.2 eV too low. Three more were stopped unfinished.", "properties": {"electron barrier": {"bar": "missed, with an error in a change of substrate of 0.63 eV, against a bar of 0.40 and 1.31 for predicting no change", "least_change_taken_as_resolved": "0.65 eV"}, "hole barrier": {"bar": "missed, with an error in a change of substrate of 0.80 eV, against a bar of 0.40 and 1.71 for predicting no change", "least_change_taken_as_resolved": "0.8 eV"}}, "failed": {"a barrier's change between two metals on one substrate": "an error of 0.44 eV, against a bar of 0.40 and 0.38 for predicting no change", "work of separation": "an error in a change of 1.04 J/m², against a bar of 0.45 and 0.54 for predicting no change"}}, "known_limit": "Against measurements of liquid metals on crystals with a gap, this method's works of separation did worse than predicting no change. They are those of ideal, clean faces, and can be many times the measured ones, above all on diamond, SiC and nitrides.", "no_result": "The band edges of bulk AgBiS₂ couldn't be calculated, so no DFT was run on the interface. The electrons did not reach self-consistency.", "run_times": ["r²SCAN+rVV10 potentials and edges of a bulk crystal in our DFT code (12 atoms): 5 s on 16 vCPUs (AMD EPYC).", "HSE06 band edges of a bulk crystal in our DFT code (12 atoms): 21 s on 16 vCPUs (Intel Xeon).", "a step, with no result: 388 s on 16 vCPUs (AMD EPYC).", "structure search with the learned potential PET-MAD and D3 (152 atoms): 639 s on 16 vCPUs (AMD EPYC)."]}